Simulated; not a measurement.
{"formula": "Y3SbO7", "space_group": "P-1", "property": "effective masses", "method": {"name": "r²SCAN without spin–orbit coupling or phonons, as the bare bands' conductivity masses, averaged over each edge's carriers at 300 K", "program": "The DFT code and BoltzTraP2 26.3.1", "known_error": "We have no test on bands as narrow as its holes', whose masses depend strongly on the functional, and whose real carriers often hop as small polarons, while in our tests the electrons' masses of 12 semiconductors were 8% off HSE06's."}, "notes": ["A carrier's mass is the harmonic mean over directions.", "The distance to the next band is the least at one k-point, among the states within 0.1 eV of the edge.", "Coordinates of k are in the reciprocal axes of the conventional cell.", "The remaining notes are on the crystal's structure and ground state.", "The gap in r²SCAN is typically 20 to 30% too narrow, by our tests."], "structure": {"cell": {"a": 6.373, "b": 6.429, "c": 7.508, "alpha": 73.21, "beta": 89.81, "gamma": 81.93}, "sites": [["Y", "2i", 0.262, 0.4721, 0.3858], ["Y", "2i", 0.2647, 0.4652, 0.8831], ["Y", "2i", 0.4602, 0.9947, 0.2514], ["Sb", "1a", 0, 0, 0], ["Sb", "1b", 0, 0, 0.5], ["O", "2i", 0.0713, 0.6684, 0.6106], ["O", "2i", 0.0758, 0.6788, 0.047], ["O", "2i", 0.0971, 0.9356, 0.2669], ["O", "2i", 0.2886, 0.0635, 0.5165], ["O", "2i", 0.2902, 0.0664, 0.9528], ["O", "2i", 0.4412, 0.3513, 0.1656], ["O", "2i", 0.4548, 0.3612, 0.6573]], "relaxed_in": "r²SCAN", "starting_structure": "a guess, made by putting other elements into another crystal's structure, and relaxing or resizing it with learned potentials"}, "values": {"electron_mass_mₑ": 0.67, "electron_masses_by_direction_mₑ": {"at 11° from c": 0.57, "at 24° from the normal to the ac plane": 0.71, "at 13° from the normal to the bc plane": 0.75}, "electron_density_of_states_mass_mₑ": 0.64, "effective_density_of_conduction_states_at_300_K_per_cm3": 1.3e+19, "conduction_bottom_at": "Γ", "distance_to_the_next_conduction_band_eV": 1.31, "hole_mass_mₑ": 4.0, "hole_masses_by_direction_mₑ": {"at 2° from the normal to the ac plane": 1.9, "at 3° from a": 5.6, "at 2° from c": 18}, "hole_density_of_states_mass_mₑ": 8.0, "effective_density_of_valence_states_at_300_K_per_cm3": 5.6e+20, "valence_top_at": "near k = (−0.46, 0.1, 0.37)", "distance_to_the_next_valence_band_eV": 0.0}, "ground_state": {"method": "r²SCAN", "program": "dft", "energy_above_hull_meV_per_atom": 0, "magnetic_order": "none"}, "run_times": {"this_property": ["r²SCAN single point with band energies, 5 runs (22 atoms, 36 k-points): from 14 s (bands at 101 k-points) to 29 s (bands at 320 k-points) on 16 vCPUs (AMD EPYC), summing to 1.7 min.", "r²SCAN single point with band energies (22 atoms, 36 k-points, bands at 1 k-point): 14 s on 4 vCPUs (AMD EPYC).", "BoltzTraP2, band interpolation and Boltzmann transport (22 atoms, 6 bands, 627 irreducible k-points): 12 s on 4 vCPUs (AMD EPYC).", "Together these used 29 vCPU-minutes."]}}